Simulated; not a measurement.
{"formula": "Ra3MgNb2O9", "space_group": "P-3m1", "property": "effective masses", "method": {"name": "r²SCAN without spin–orbit coupling or phonons, as the bare bands' conductivity masses, averaged over each edge's carriers at 300 K", "program": "The DFT code and BoltzTraP2 26.3.1", "known_error": "In our tests against HSE06 with spin–orbit coupling, r²SCAN's mean masses were 8% off for the electrons of 12 semiconductors and 13% off for the holes of nine, which were mostly too light."}, "notes": ["A carrier's mass is the harmonic mean over directions.", "The distance to the next band is the least at one k-point, among the states within 0.1 eV of the edge.", "Spin–orbit coupling on its heavy atoms can change the masses markedly.", "The remaining notes are on the crystal's structure and ground state.", "Nearly all the compounds of Ra from which the hull is built are copies of like elements' compounds, so a missing competing phase is likelier than usual.", "In a wide-gap oxide of Ti, V, Nb, Ta, Mo or W, the gap in r²SCAN is typically 0 to 15% below the measured edge of absorption, by our tests."], "values": {"electron_mass_mₑ": 1.2, "electron_masses_by_direction_mₑ": {"in the ab plane": 1.0, "along c": 1.6}, "electron_density_of_states_mass_mₑ": 1.2, "effective_density_of_conduction_states_at_300_K_per_cm3": 3.3e+19, "conduction_bottom_at": "Γ", "distance_to_the_next_conduction_band_eV": 0.11, "hole_mass_mₑ": 2.5, "hole_masses_by_direction_mₑ": {"in the ab plane": 2.4, "along c": 2.7}, "hole_density_of_states_mass_mₑ": 8.5, "effective_density_of_valence_states_at_300_K_per_cm3": 6.2e+20, "valence_top_at": "A", "distance_to_the_next_valence_band_eV": 0.0}, "structure": {"cell": {"a": 5.868, "c": 7.2}, "sites": [["Ra", "1a", 0, 0, 0], ["Ra", "2d", "1/3", "2/3", 0.3329], ["Mg", "1b", 0, 0, 0.5], ["Nb", "2d", "1/3", "2/3", 0.8223], ["O", "3e", 0.5, 0, 0], ["O", "6i", 0.1736, 0.8264, 0.6765]], "relaxed_in": "r²SCAN", "starting_structure": "a guess, made by putting other elements into another crystal's structure, with its cell estimated from like compounds, by learned potentials and a fit to DFT's volumes"}, "ground_state": {"method": "r²SCAN", "program": "dft", "energy_above_hull_meV_per_atom": 0, "magnetic_order": "none"}, "notes_on_the_results": {"notes": ["Two bands meet at the valence top, to within 5 meV."]}, "run_times": {"this_property": ["r²SCAN single point with band energies, 3 runs (15 atoms, 4×4×4 k-mesh): from 12 s (bands at 1 k-point) to 38 s (bands at 60 k-points) on 4 vCPUs (Intel Xeon), summing to 72 s.", "r²SCAN single point with band energies, 4 runs (15 atoms, 4×4×4 k-mesh): from 22 s (bands at 254 k-points) to 41 s (bands at 320 k-points) on 16 vCPUs (Intel Xeon), summing to 2.1 min.", "BoltzTraP2, band interpolation and Boltzmann transport (15 atoms, 10 bands, 545 irreducible k-points): 17 s on 4 vCPUs (AMD EPYC).", "Together these used 40 vCPU-minutes."]}}